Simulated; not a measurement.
{"formula": "Ba2SiO4", "space_group": "Pnma", "property": "effective masses", "method": {"name": "r²SCAN without spin–orbit coupling or phonons, as the bare bands' conductivity masses, averaged over each edge's carriers at 300 K", "program": "The DFT code and BoltzTraP2 26.3.1", "known_error": "We have no test on bands as narrow as its holes', whose masses depend strongly on the functional, and whose real carriers often hop as small polarons, while in our tests the electrons' masses of 12 semiconductors were 8% off HSE06's."}, "notes": ["A carrier's mass is the harmonic mean over directions.", "The distance to the next band is the least at one k-point, among the states within 0.1 eV of the edge.", "The remaining notes are on the crystal's structure and ground state.", "The gap in r²SCAN is typically 20 to 30% too narrow, by our tests."], "structure": {"cell": {"a": 7.521, "b": 5.802, "c": 10.257}, "sites": [["Ba", "4c", 0.0086, 0.25, 0.1943], ["Ba", "4c", 0.339, 0.25, 0.9155], ["Si", "4c", 0.272, 0.25, 0.5794], ["O", "4c", 0.1941, 0.25, 0.4291], ["O", "4c", 0.4885, 0.25, 0.584], ["O", "8d", 0.1928, 0.0189, 0.6498]], "relaxed_in": "r²SCAN", "starting_structure": "a guess, made by putting other elements into another crystal's structure, and relaxing or resizing it with learned potentials"}, "values": {"electron_mass_mₑ": 0.75, "electron_masses_by_direction_mₑ": {"along c": 0.62, "along b": 0.71, "along a": 1.0}, "electron_density_of_states_mass_mₑ": 0.74, "effective_density_of_conduction_states_at_300_K_per_cm3": 1.6e+19, "conduction_bottom_at": "Γ", "distance_to_the_next_conduction_band_eV": 0.17, "hole_mass_mₑ": 3.9, "hole_masses_by_direction_mₑ": {"along a": 1.6, "along b": 9.2, "along c": 23}, "hole_density_of_states_mass_mₑ": 9.4, "effective_density_of_valence_states_at_300_K_per_cm3": 7.2e+20, "valence_top_at": "Γ", "distance_to_the_next_valence_band_eV": 0.0}, "ground_state": {"method": "r²SCAN", "program": "dft", "energy_above_hull_meV_per_atom": 0, "magnetic_order": "none"}, "notes_on_the_results": {"notes": ["The remaining notes are on the crystal's structure and ground state.", "The crystal's relaxation began in space group P2_1/c with 28 atoms in the primitive cell, and ended within 0.03 Å of the higher symmetry of space group Pnma."]}, "run_times": {"this_property": ["r²SCAN single point with band energies, 5 runs (28 atoms, 24 k-points): from 8 s (bands at 40 k-points) to 98 s (bands at 320 k-points) on 16 vCPUs, summing to 3.4 min.", "BoltzTraP2, band interpolation and Boltzmann transport (28 atoms, 15 bands, 537 irreducible k-points): 5 s on 4 vCPUs (AMD EPYC).", "Together these used 55 vCPU-minutes."]}}